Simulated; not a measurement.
{"formula": "Cm6ReO12", "space_group": "R-3", "property": "altermagnetism and spin splitting", "method": {"name": "r²SCAN", "program": "dft", "known_error": "Its classing of a given order agreed with a second analysis for all 137 antiferromagnets in our tests, so it is as sure as the calculated order and structure."}, "notes": ["These values belong to the calculated collinear order, which may well not be the real one, and another order would have others.", "The values leave out spin–orbit coupling.", "The remaining notes are on the crystal's structure and ground state.", "Nearly all the compounds of Cm from which the hull is built are copies of like elements' compounds, so a missing competing phase is likelier than usual.", "The magnetic orders were compared without spin–orbit coupling, which is strong on Re, and can change which is lowest.", "r²SCAN can choose the wrong magnetic order, or give one to a crystal that really has none."], "caution": "The crystal's structure or ground state is in some doubt; see the notes after the results.", "structure": {"cell": {"a": 10.062, "c": 9.592}, "sites": [["Cm", "18f", 0.0463, 0.2566, 0.6462], ["Re", "3a", 0, 0, 0], ["O", "18f", 0.0367, 0.2243, 0.4019], ["O", "18f", 0.0387, 0.1792, 0.8916]], "relaxed_in": "r²SCAN", "starting_structure": "a guess, made by putting other elements into another crystal's structure, with its cell estimated from like compounds, by learned potentials and a fit to DFT's volumes"}, "values": {"is_altermagnet": false, "largest_spin_moment_within_a_sphere_μB": 6.29}, "ground_state": {"method": "r²SCAN", "program": "dft", "energy_above_hull_meV_per_atom": 5, "magnetic_order": "antiferromagnetic"}, "notes_on_the_results": {"notes": ["In the calculated order, spins are opposed in 2/3 of the Cm–Cm pairs at 3.68 Å and in 2/3 at 3.71 Å. The real crystal's pattern can be another.", "It isn't an altermagnet, since a translation takes one spin's atoms to the other's, which makes the two spins' bands the same at every k-point. None of the orders that were searched is one.", "The remaining notes are on the crystal's structure and ground state.", "In its magnetic order, a distortion strains the crystal by up to 0.7% and shifts atoms by up to 0.07 Å, which is averaged out in the structure that is given.", "The ground state's band edges weren't searched for again with spin–orbit coupling, so its gap with that may be too wide.", "Without a U, the gap in r²SCAN of a compound with moments on an open d shell can be several times too narrow."]}}